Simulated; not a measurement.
{"property": "how strain changes a point defect's energies", "host": "bixbyite In2O3", "formula": "In2O3", "defect": "Mo on a site of In paired with an interstitial F", "symbol": "Mo_In–F_i", "method": "Plane-wave PAW DFT, in a supercell of 160 sites with one k-point away from Γ, Gaussian smearing of 0.01 eV and no symmetry, at 0 K and without vibrations, dispersion or spin–orbit coupling. Each charge starts from its own lowest site, structure and spin, which a search of many sites, rebonded shapes and random moves had found in r²SCAN and HSE06, without strain and with an older build. HSE06 relaxed the atoms to 0.005 eV/Å without strain, and to 0.01 at each strain of the series. DD-r²SCAN and r²SCAN each moved the atoms again, without strain. Each method has its own lattice and elastic constants, and its cutoff's middle is 510 eV in HSE06, 570 eV in DD-r²SCAN and 570 eV in r²SCAN. DD-r²SCAN is a dielectric-dependent global hybrid on r²SCAN, whose 23.2% of exact exchange is the inverse of r²SCAN's optical permittivity. Each relaxed cell was searched for lower electronic states, with an open shell's net spin held. A strained one starts from the unstrained structure and magnetic order, so another form may come lower under strain. Dipoles come from the stress less the perfect supercell's, averaged over the defect's own symmetry. Charged formation energies have Kumagai and Oba's correction, with r²SCAN's static permittivity and its slope in the strain. Their dipoles take the band edge's own slope, in place of the program's estimated offset.", "known_error": "Against measurements, and as a share of their mean size, HSE06 missed the volumes of 12 dopants in Si, Ge, GaAs and diamond by 20% on average, the pressure shifts of 16 levels in Si, Ge, GaAs and InP by 19%, and the traceless dipoles of 6 defects in Si and diamond by 26%, with every clear sign right. Most of those levels' shifts are largely the band's own. No other host was checked, and so no oxide or nitride.", "definitions": "Strain and stress are positive in tension. The conventional cell's a lies along x and its b in the plane of x and y, and tensors are listed as xx, yy, zz, yz, xz and xy. The elastic dipole is minus the formation energy's slope in the strain, with the atoms' chemical potentials fixed. The relaxation volume is that energy's slope in the pressure, where 1 Å³ is 6.24 meV/GPa. It's the crystal's change of volume at a fixed number of sites. An atom's listed neighbours are only its nearest, and may leave out bonds that are over about a tenth longer. A charged defect's values depend on where its electrons go, and have the Fermi level tied to the valence band's top unless they name the conduction band. Where a strain splits either edge, dipoles and slopes take its mean, while the series takes the highest valence state and the lowest conduction one. Under biaxial strain the crystal is a film on the named plane with a free face, and under uniaxial stress a bar along the named direction with free sides, both by linear elasticity. Slopes are for the printed orientation under each equivalent plane or direction. The series takes at each sign the one that lowers the energy most, as if the defect could turn. Each charge is oriented and turned by itself, so the difference of two charges' printed slopes needn't be a level's. The values hold only for the printed form and its copies under the host's symmetry. Any form on an unlike site or along an unlike bond wasn't strained, though it can lie close in energy and have slopes of the other sign.", "notes": ["By the search it can also take the charge +2, at which it wasn't strained.", "All the methods share a supercell and k-point that needn't have the host's symmetry. Where an unpaired electron has nearly equal orbitals to choose from, that can pick one or turn the dipole."], "host_crystal": {"space_group": "Ia-3", "a_b_c_Å": {"HSE06": [10.139, 10.139, 10.139], "DD-r²SCAN": [10.079, 10.079, 10.079], "r²SCAN": [10.157, 10.157, 10.157]}, "volume_per_atom_Å3": {"HSE06": 13.03, "DD-r²SCAN": 12.8, "r²SCAN": 13.1}, "bulk_modulus_GPa": {"HSE06": 171, "DD-r²SCAN": 186, "r²SCAN": 169}, "elastic_constants_in_HSE06_GPa": {"C11": 260, "C12": 127, "C44": 67}, "band_gap_eV": {"HSE06": 2.64, "DD-r²SCAN": 3.67, "r²SCAN": 1.67}, "gap_under_pressure_meV_per_GPa": {"HSE06": 37.1, "DD-r²SCAN": 35.6, "r²SCAN": 33.7}, "dipole_to_add_per_unit_charge_for_the_conduction_band_in_HSE06_eV": [6.3, 6.3, 6.3, 0.0, 0.0, 0.0]}, "states": [{"charge": 1, "net_spin_μB": 1, "structure_in_HSE06": {"point_group_within_0.04_Å": "1", "in_words": "One Mo has 6 O at 1.85 to 2.17 Å and 1 F at 2.07 Å, and lies on a site of In, which in the perfect crystal has 6 neighbours at a mean 2.19 Å. One F lies between the sites, with 1 Mo at 2.07 Å, 1 In at 2.20 Å, 3 O at 2.30 to 2.44 Å and 1 In at 2.36 Å. One O has 1 Mo at 1.85 Å and 2 In at 2.15 to 2.25 Å, and lies 0.68 Å from a site of O, which in the perfect crystal has 4 neighbours at a mean 2.18 Å. The largest moments, in μB, are 0.82 on Mo.", "nearest_atoms_Å": ["Mo 0.64 -0.78 0.26", "O 0.24 0.32 -1.17", "F -0.88 0.46 0.91", "O 1.63 0.57 1.25", "O -0.42 -1.66 1.68", "O 1.96 -1.56 -1.19", "In 0.74 2.03 -2.38", "O 2.05 -2.01 1.34", "O -0.69 -2.04 -0.91", "In -1.97 2.13 -0.03", "In -1.48 -0.52 -2.35", "In -2.17 -0.43 2.67", "O -3.16 1.16 1.43"]}, "Bader_charges_and_volumes_in_HSE06": "Mo +2.69 e and 9.4 Å³; F -0.77 e and 10.3 Å³; O -1.16 e and 12.1 Å³; the perfect host's In +1.97 e and 12.1 Å³; the perfect host's O -1.32 e and 13.6 Å³", "elastic_dipole_eV": {"HSE06": [2.1, 1.6, 0.1, -0.2, -1.4, -2.5], "DD-r²SCAN": [2.2, 1.8, 0.4, -0.3, -1.5, -2.6], "r²SCAN": [2.4, 2.0, 0.6, -0.3, -1.2, -2.4]}, "relaxation_volume_Å3": {"HSE06": 1.2, "DD-r²SCAN": 1.3, "r²SCAN": 1.5}, "relaxation_volume_with_the_Fermi_level_at_the_conduction_band_Å3": {"HSE06": 7.1, "DD-r²SCAN": 6.9, "r²SCAN": 6.9}, "slopes_of_the_formation_energy": {"meV_per_%_of_biaxial_strain": {"(0 0 1)": {"HSE06": -36, "DD-r²SCAN": -36, "r²SCAN": -38}, "(0 1 0)": {"HSE06": -5, "DD-r²SCAN": -8, "r²SCAN": -10}, "(1 0 0)": {"HSE06": 3, "DD-r²SCAN": 1, "r²SCAN": -2}}, "meV_per_%_of_strain_under_uniaxial_stress": {"[1 1 0]": {"HSE06": 21, "DD-r²SCAN": 21, "r²SCAN": 19}, "[1 -1 0]": {"HSE06": -45, "DD-r²SCAN": -46, "r²SCAN": -44}, "[1 0 -1]": {"HSE06": -21, "DD-r²SCAN": -22, "r²SCAN": -18}, "[1 0 1]": {"HSE06": 17, "DD-r²SCAN": 17, "r²SCAN": 12}, "[0 1 -1]": {"HSE06": -1, "DD-r²SCAN": -3, "r²SCAN": -4}, "[0 1 1]": {"HSE06": 3, "DD-r²SCAN": 4, "r²SCAN": 3}}}}, {"charge": 0, "net_spin_μB": 2, "structure_in_HSE06": {"point_group_within_0.04_Å": "1", "in_words": "One Mo has 6 O at 1.96 to 2.17 Å and 1 F at 2.07 Å, and lies on a site of In, which in the perfect crystal has 6 neighbours at a mean 2.19 Å. One F lies between the sites, with 1 Mo at 2.07 Å, 2 In at 2.23 to 2.30 Å and 3 O at 2.33 to 2.45 Å. The host's other largest moves are O by 0.47 Å. The largest moments, in μB, are 1.65 on Mo.", "nearest_atoms_Å": ["Mo 0.71 -0.64 -0.41", "F -0.71 0.64 0.40", "O 0.16 0.63 -1.80", "O 1.81 0.81 0.61", "O -0.45 -1.57 1.10", "O -0.59 -1.87 -1.56", "O 2.06 -1.39 -1.88", "O 2.13 -1.84 0.70", "In -1.79 2.23 -0.71", "In -2.05 -0.29 2.03", "O -3.04 1.33 0.76"]}, "Bader_charges_and_volumes_in_HSE06": "Mo +2.38 e and 10.7 Å³; F -0.78 e and 10.0 Å³", "elastic_dipole_eV": {"HSE06": [1.2, 2.0, 1.3, -1.1, -1.4, -1.3], "DD-r²SCAN": [1.4, 2.0, 1.4, -1.3, -1.2, -1.1], "r²SCAN": [1.2, 1.9, 1.3, -1.2, -1.0, -1.0]}, "relaxation_volume_Å3": {"HSE06": 1.4, "DD-r²SCAN": 1.4, "r²SCAN": 1.4}, "slopes_of_the_formation_energy": {"meV_per_%_of_biaxial_strain": {"(0 0 1), (1 0 0)": {"HSE06": -21, "DD-r²SCAN": -20, "r²SCAN": -19}, "(0 1 0)": {"HSE06": -5, "DD-r²SCAN": -7, "r²SCAN": -5}}, "meV_per_%_of_strain_under_uniaxial_stress": {"[1 1 0]": {"HSE06": 10, "DD-r²SCAN": 8, "r²SCAN": 7}, "[1 -1 0]": {"HSE06": -24, "DD-r²SCAN": -21, "r²SCAN": -19}, "[1 0 -1]": {"HSE06": -20, "DD-r²SCAN": -18, "r²SCAN": -15}, "[1 0 1]": {"HSE06": 16, "DD-r²SCAN": 13, "r²SCAN": 12}, "[0 1 -1]": {"HSE06": -22, "DD-r²SCAN": -24, "r²SCAN": -22}, "[0 1 1]": {"HSE06": 8, "DD-r²SCAN": 10, "r²SCAN": 8}}}}], "levels": [{"transition": "(+1/0)", "notes": ["In r²SCAN it lies outside the gap."], "above_the_valence_band_eV": {"HSE06": 2.56, "DD-r²SCAN": 2.86, "r²SCAN": 1.97}, "growth_of_its_distance_from_the_valence_band_meV_per_GPa": {"HSE06": 1, "DD-r²SCAN": 1, "r²SCAN": -1}, "growth_of_its_distance_from_the_conduction_band_meV_per_GPa": {"HSE06": 36, "DD-r²SCAN": 35, "r²SCAN": 35}}], "agreement_of_the_methods": "Each of the defect's volumes and slopes has 3 methods. Of the 17 that aren't close to zero, they agree on every sign, and their range is a median 16% of the largest size.", "series_in_HSE06": {"hydrostatic_pressure": {"volume_change_%": [-1.5, 0.0, 1.5], "pressure_GPa": [2.66, 0.0, -2.47], "band_gap_eV": [2.734, 2.637, 2.543], "charge_+1": {"change_in_formation_energy_meV": [21, 0, -18], "the_same_at_the_conduction_band_meV": [117, 0, -113], "mean_distance_from_Mo_to_its_3_nearest_O_Å": [1.921, 1.923, 1.925], "mean_distance_from_F_to_its_1_nearest_Mo_Å": [2.059, 2.067, 2.076]}, "charge_0": {"change_in_formation_energy_meV": [23, 0, -22], "mean_distance_from_Mo_to_its_6_nearest_O_Å": [2.092, 2.099, 2.107], "mean_distance_from_F_to_its_1_nearest_Mo_Å": [2.064, 2.069, 2.075]}, "(+1/0)_above_the_valence_band_eV": [2.558, 2.556, 2.552], "notes": ["At +1.5%, (+1/0) lies in the conduction band, so the charge 0 isn't stable in the gap there, though the supercell holds it."]}, "biaxial_strain_on_(0 0 1)_unless_another_is_named": {"strain_%": [-2.0, -1.0, 0.0, 1.0, 2.0], "stress_GPa": [-5.54, -2.7, 0.0, 2.56, 4.99], "volume_change_per_unit_strain": 1.02, "band_gap_eV": [2.72, 2.685, 2.637, 2.558, 2.467], "rise_of_the_valence_top_beyond_its_mean_slope_meV": [38, 15, 0, 13, 33], "charge_+1": {"plane": ["(1 0 0)", "(1 0 0)", null, "(0 0 1)", "(0 0 1)"], "change_in_formation_energy_meV": [45, 16, 0, -20, -28], "the_same_at_the_conduction_band_meV": [128, 64, 0, -100, -198], "mean_distance_from_Mo_to_its_3_nearest_O_Å": [1.91, 1.917, 1.923, 1.922, 1.92], "mean_distance_from_F_to_its_1_nearest_Mo_Å": [2.073, 2.07, 2.067, 2.082, 2.098]}, "charge_0": {"plane": ["(0 1 0)", "(0 1 0)", null, "(1 0 0)", "(1 0 0)"], "change_in_formation_energy_meV": [37, 12, 0, -15, -21], "mean_distance_from_Mo_to_its_6_nearest_O_Å": [2.088, 2.094, 2.099, 2.105, 2.111], "mean_distance_from_F_to_its_1_nearest_Mo_Å": [2.062, 2.066, 2.069, 2.064, 2.057]}, "(+1/0)_above_the_valence_band_eV": [2.548, 2.552, 2.556, 2.561, 2.562], "notes": ["At +1% and +2%, (+1/0) lies in the conduction band, so the charge 0 isn't stable in the gap there, though the supercell holds it."]}, "uniaxial_stress_along_[1 1 0]_unless_another_is_named": {"strain_%": [-1.0, 0.0, 1.0], "stress_GPa": [-1.81, 0.0, 1.74], "volume_change_per_unit_strain": 0.35, "band_gap_eV": [2.654, 2.637, 2.612], "rise_of_the_valence_top_beyond_its_mean_slope_meV": [5, 0, 3], "charge_+1": {"direction": ["[1 1 0]", null, "[1 -1 0]"], "change_in_formation_energy_meV": [-15, 0, -41], "the_same_at_the_conduction_band_meV": [1, 0, -66], "mean_distance_from_Mo_to_its_3_nearest_O_Å": [1.92, 1.923, 1.919], "mean_distance_from_F_to_its_1_nearest_Mo_Å": [2.073, 2.067, 2.082]}, "charge_0": {"direction": ["[1 0 1]", null, "[1 -1 0]"], "change_in_formation_energy_meV": [-16, 0, -24], "mean_distance_from_Mo_to_its_6_nearest_O_Å": [2.097, 2.099, 2.1], "mean_distance_from_F_to_its_1_nearest_Mo_Å": [2.069, 2.069, 2.083]}, "(+1/0)_above_the_valence_band_eV": [2.555, 2.556, 2.573]}}, "run_times": ["HSE06 relaxation and search for lower states of the perfect supercell, in the DFT code (160 atoms): 33 s on one H200.", "HSE06 relaxation and search for lower states, in the DFT code, 2 runs (161 atoms): 41 to 47 s each on one H100.", "HSE06 relaxations and searches for lower states under strain of the perfect supercell, in the DFT code (160 atoms): 53 s on one H100.", "HSE06 relaxations and searches for lower states under strain of the perfect supercell, in the DFT code, 6 runs (160 atoms): 62 to 116 s each on one H200.", "HSE06 relaxations and searches for lower states under strain, in the DFT code, 2 runs (161 atoms): 275 to 324 s each on one H100.", "DD-r²SCAN relaxation and search for lower states of the perfect supercell, in the DFT code (160 atoms): 50 s on one H100.", "DD-r²SCAN relaxation and search for lower states, in the DFT code, 2 runs (161 atoms): 52 to 77 s each on one H100.", "r²SCAN relaxation and search for lower states of the perfect supercell, in the DFT code (160 atoms): 91 s on 16 vCPUs (AMD EPYC).", "r²SCAN relaxation and search for lower states, in the DFT code, 2 runs (161 atoms): 259 to 322 s each on 16 vCPUs (Intel Xeon 6975P-C)."]}